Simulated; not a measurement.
{"series": "Single impacts of Ar at 50 eV on α-quartz SiO₂(0001) with 9.7 geminal silanols per nm², after 6.3 exchanges per nm² of OH for F, along the normal", "what_changes": "the aim", "about": "These values are gathered from the members' own records, and the series may have further members that aren't given here. A pair of members is compared in the methods that have both. The methods disagree on it if two put it in opposite orders, each by more than any stated margin, and it's otherwise too close to tell if one is within that margin. Signs are counted likewise. A percentage is null where the mean size is within the margin. Agreement between methods doesn't show that they're right.", "quantities": [{"quantity": "the share of its energy that the projectile takes away, in %", "methods_and_checks": ["Each value is from one trajectory of a neutral atom into a slab at rest, by Born–Oppenheimer dynamics in VASP in the functional that is named. It hasn't been checked against measurements. The periodic cells are small, which can change what leaves and the damage. Such cells were tested against much larger ones with Ar, on a learned potential. Where either cell lost an atom off its top, both lost as many in about 70%. The counts of broken bonds differed by 28% of their mean. Bonds are judged by distance."], "members": [{"member": "a point 0.1 Å from the highest Si atom", "note": "In r²SCAN: The Ar is reflected, and keeps 1.28 eV (2.6% of its energy). Nothing else leaves within 312 fs. Once relaxed, atoms of the slab that have moved by over 1 Å: 3 Si, 5 O, 2 F and 5 H (the deepest began 2.9 Å beneath the host's top). The furthest move is 3.58 Å. Bonds between its remaining atoms that are broken: 2 Si–O and 1 Si–F. New ones: 3 Si–O and 1 Si–F (1.61 to 1.88 Å).", "r²SCAN": 2.6}, {"member": "point 1 of an evenly scattered sequence", "note": "In r²SCAN: The Ar is reflected, and keeps 1.10 eV (2.2% of its energy). Nothing else leaves within 471 fs. Once relaxed, atoms of the slab that have moved by over 1 Å: 5 H (the deepest began 0.2 Å beneath the host's top), of which 3 took a like atom's place (3 with no change of bonds, as when a group turns). The furthest move is 1.63 Å. Bonds between its remaining atoms that are broken: none. New ones: none. Its own record lists a doubt.", "r²SCAN": 2.2}]}, {"quantity": "the projectile's greatest depth beneath the host's highest atom, in Å", "methods_and_checks": ["Each value is from one trajectory of a neutral atom into a slab at rest, by Born–Oppenheimer dynamics in VASP in the functional that is named. It hasn't been checked against measurements."], "members": [{"member": "a point 0.1 Å from the highest Si atom", "r²SCAN": -0.03}, {"member": "point 1 of an evenly scattered sequence", "note": "Its own record lists a doubt.", "r²SCAN": 1.09}]}, {"quantity": "the greatest kinetic energy of any of the slab's atoms, in eV", "methods_and_checks": ["Each value is from one trajectory of a neutral atom into a slab at rest, by Born–Oppenheimer dynamics in VASP in the functional that is named. It hasn't been checked against measurements."], "members": [{"member": "a point 0.1 Å from the highest Si atom", "r²SCAN": 13.15}, {"member": "point 1 of an evenly scattered sequence", "note": "Its own record lists a doubt.", "r²SCAN": 20.28}]}, {"quantity": "the potential energy at the step with the greatest force on the projectile, in eV", "methods_and_checks": ["Single points in VASP on structures from one r²SCAN trajectory for each member, counted from the slab at rest and the projectile far away. All the methods share those structures, and what an impact leaves is partly chance, so their agreement doesn't make a jump between members a trend. No such energy has been checked against a measurement."], "members": [{"member": "a point 0.1 Å from the highest Si atom", "r²SCAN": 18.68, "r²SCAN+rVV10": 18.52, "PBEsol": 17.98, "RPBE": 19.3}, {"member": "point 1 of an evenly scattered sequence", "note": "Its own record lists a doubt.", "r²SCAN": 17.69, "r²SCAN+rVV10": 17.57, "PBEsol": 17.03, "RPBE": 18.06}], "agreement": {"margin": 0.2, "all methods": {"on_each_member's_sign": {"agree": 2, "disagree": 0}, "on_each_pair's_order": {"agree": 1, "disagree": 0}}, "r²SCAN+rVV10 against r²SCAN": {"on_each_member's_sign": {"agree": 2, "disagree": 0}, "on_each_pair's_order": {"agree": 1, "disagree": 0}, "mean_difference": -0.14, "mean_absolute_difference_as_percent_of_the_mean_size": 0.8, "mean_absolute_difference_in_changes_between_members_as_percent_of_their_mean_size": 4.0}, "PBEsol against r²SCAN": {"on_each_member's_sign": {"agree": 2, "disagree": 0}, "on_each_pair's_order": {"agree": 1, "disagree": 0}, "mean_difference": -0.68, "mean_absolute_difference_as_percent_of_the_mean_size": 3.7, "mean_absolute_difference_in_changes_between_members_as_percent_of_their_mean_size": 4.0}, "RPBE against r²SCAN": {"on_each_member's_sign": {"agree": 2, "disagree": 0}, "on_each_pair's_order": {"agree": 1, "disagree": 0}, "mean_difference": 0.495, "mean_absolute_difference_as_percent_of_the_mean_size": 2.7, "mean_absolute_difference_in_changes_between_members_as_percent_of_their_mean_size": 25.3}}}, {"quantity": "the lasting energy of the relaxed slab and of all that left it, in eV", "methods_and_checks": ["Single points in VASP on structures from one r²SCAN trajectory for each member, counted from the slab at rest and the projectile far away. All the methods share those structures, and what an impact leaves is partly chance, so their agreement doesn't make a jump between members a trend. No such energy has been checked against a measurement. The periodic cells are small, which can change what leaves and the damage. Such cells were tested against much larger ones with Ar, on a learned potential. Where either cell lost an atom off its top, both lost as many in about 70%. The counts of broken bonds differed by 28% of their mean. Bonds are judged by distance."], "members": [{"member": "a point 0.1 Å from the highest Si atom", "r²SCAN": 6.94, "r²SCAN+rVV10": 6.88, "PBEsol": 6.43, "RPBE": 6.99}, {"member": "point 1 of an evenly scattered sequence", "note": "Its own record lists a doubt.", "r²SCAN": 0.28, "r²SCAN+rVV10": 0.29, "PBEsol": 0.28, "RPBE": 0.22}], "agreement": {"margin": 0.3, "all methods": {"on_each_member's_sign": {"agree": 1, "disagree": 0, "too_close_to_tell": 1}, "on_each_pair's_order": {"agree": 1, "disagree": 0}}, "r²SCAN+rVV10 against r²SCAN": {"on_each_member's_sign": {"agree": 1, "disagree": 0, "too_close_to_tell": 1}, "on_each_pair's_order": {"agree": 1, "disagree": 0}, "mean_difference": -0.025, "mean_absolute_difference_as_percent_of_the_mean_size": 1.0, "mean_absolute_difference_in_changes_between_members_as_percent_of_their_mean_size": 1.1}, "PBEsol against r²SCAN": {"on_each_member's_sign": {"agree": 1, "disagree": 0, "too_close_to_tell": 1}, "on_each_pair's_order": {"agree": 1, "disagree": 0}, "mean_difference": -0.255, "mean_absolute_difference_as_percent_of_the_mean_size": 7.1, "mean_absolute_difference_in_changes_between_members_as_percent_of_their_mean_size": 7.7}, "RPBE against r²SCAN": {"on_each_member's_sign": {"agree": 1, "disagree": 0, "too_close_to_tell": 1}, "on_each_pair's_order": {"agree": 1, "disagree": 0}, "mean_difference": -0.005, "mean_absolute_difference_as_percent_of_the_mean_size": 1.5, "mean_absolute_difference_in_changes_between_members_as_percent_of_their_mean_size": 1.7}}}]}